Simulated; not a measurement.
{"property": "binding of a point defect to a dislocation", "host": "Zr", "host_structure": "hcp", "dislocation": "prismatic ⟨a⟩ edge dislocation", "burgers_vector": "1/3⟨11-20⟩, 3.18 Å long", "line": "[0001]", "glide_plane": "{1-100}", "defect": "V in place of Zr", "series": ["Substitutes for Zr, and its vacancy, at the prismatic ⟨a⟩ edge dislocation in Zr, by defect", "V in place of Zr at the dislocations of Zr, by dislocation", "Substitutional V at the prismatic ⟨a⟩ edge dislocation in hcp elements, by host"], "definition": "The defect's energy in the perfect crystal less that at its best place found at the core, each over the same cell without it, so that a positive value means attraction. The defect is defined by the atoms added and removed, and may take any shape.", "cell": "A periodic cell of 648 atoms, 10.2 Å long along the line, has two straight dislocations of opposite sign. Each lies 25 Å from the nearest other, and the cell was strained to cancel its mean normal stresses across the line, which leaves shear stresses of up to 0.1 GPa. Like dislocations repeat every 43 Å on a glide plane, which makes a split or spread core narrower than a lone one. One dislocation takes the defect.", "method": "Plane-wave PAW DFT in our DFT code, at 0 K, with no vibrations or spin–orbit coupling. Every run has a cutoff of 330 eV (the middle of its fade, and below the program's default for many elements) and Gaussian smearing of 0.25 eV. PBEsol relaxed the structures, at its own lattice. The values in r²SCAN and RPBE are single points on those, scaled to each one's own volume. Each supercell's energy follows our DFT code's search for lower electronic states, magnetic ones included. The reference is a perfect supercell of 256 atoms with the same length along the line. Forces are under 0.02 eV/Å, with the atoms over 13 Å across the line from the defect held, on a 1×1×2 k-mesh that is shifted by a quarter step. Half-shifted meshes of 2×2×6 and 3×3×6 in the two cells, run from the same moments with no new search, change PBEsol's binding by +0.00 eV, which is added to each method's value. They also decide between places within 0.08 eV.", "search": "At the core the learned potential PET-OMat made 47 relaxations, from unlike sites and from random leaps. DFT relaxed 4 structures: the lowest of those and some sites picked for their strain or bonding. The perfect crystal was searched likewise, with 1 in DFT.", "known_errors": "This kind of calculation narrowly missed its check against measurements. r²SCAN gave 9 of 13 bindings within a factor of 1.5 (median error 18%), while H in Al, N in Fe, O in Ta and Ag in Al were 36 to 70% too weak. Differences between like cases had 13 of 16 signs right, but a median error of 53%, where 50% was allowed. That covers only the hosts Al, Fe, Ni, Cu, Ag, Ta and W. In a test with embedded-atom potentials, this cell bound a vacancy 27% more strongly in Mg and 57% more strongly in Zr than a cell over twice as wide. In 5 DFT repeats, a line at least half as long again changed the binding by 0.015 eV (3%) on average. In 11 random cases, a search twice as wide and from another seed changed none by over 0.03 eV (3%). On nine bindings in Al, Cu, Mo and W, eight of them in smaller cells, r²SCAN in VASP differed by 0.012 eV (2%) on average, and by at most 0.035 eV (9%). On 27 in Al, Nb and Ta it differed by 0.029 eV (4%) on average, and most for Fe, whose moments differed too: by 0.12 eV (14%) in Ta, and by 0.23 eV in Nb, where our DFT code found no binding. In 58 tests of r²SCAN, PBEsol and RPBE on small cells, these settings gave forces within 0.5% of those at 600 eV with the default cores.", "binding_energy_eV": {"PBEsol": 0.67, "r²SCAN": 0.7, "RPBE": 0.66}, "agreement": "All find attraction. They span 0.04 eV, or 6% of their mean size.", "by_place": {"about": "PBEsol's binding at each unlike place that it relaxed, on the relaxations' mesh, plus the finer meshes' change of the best place's binding. So the other rows can be 0.1 eV off.", "columns": ["x from the core's middle (Å)", "y", "the clean site's volume (% over the crystal's)", "nearest atoms", "binding (eV)"], "rows": [[1.0, -1.7, -4.2, "9 Zr at 2.74–3.03 Å", 0.67], [19.3, 2.9, 0.0, "12 Zr at 3.03–3.20 Å", 0.02, "between the dislocations"], [1.2, 1.7, 9.0, "11 Zr at 2.82–3.33 Å", -0.3]]}, "structures_in_PBEsol": {"about": "Of the main states. Atoms are given in Å from the guest, with z along the line, and at the core y normal to {1-100}. The crystal's nearest neighbours are 3.17 Å apart. A Löwdin charge depends on its basis, and suits only a comparison of the two places.", "clean_core": {"atoms_unlike_the_crystal's_by_common_neighbour_analysis_in_5.12_ang_of_line": {"other": 16}}, "at_the_core": {"ang_from_the_core's_middle": 1.9, "side": "the extra half-plane's (compressed)", "clean_site's_Voronoi_volume_percent_over_the_crystal's": -4.2, "nearest_atoms": "9 Zr at 2.74–3.03 Å", "ang_off_its_site": 0.37, "host_atoms_that_moved_over_0.3_bonds": 0, "Lowdin_charge_e": 0.3, "moment_added_to_the_cell_muB": 0.0, "atoms": ["V 0.00 0.00 0.00", "Zr 0.03 -1.43 -2.34", "Zr -2.71 0.20 0.43", "Zr 2.73 0.26 0.42", "Zr 0.03 -1.23 2.61", "Zr 1.44 1.41 -2.11", "Zr -1.43 1.42 -2.12", "Zr 0.09 2.91 0.38", "Zr -1.45 -2.61 0.29", "Zr 1.54 -2.59 0.30", "Zr -1.48 1.48 3.00", "Zr 1.51 1.48 3.05", "Zr -2.96 -1.41 -2.17", "Zr 3.02 -1.43 -2.18", "Zr -2.96 -1.42 2.94", "Zr 3.02 -1.43 2.92", "Zr -3.24 3.20 0.33"]}, "in_the_perfect_crystal": {"nearest_atoms": "12 Zr at 3.07–3.11 Å", "ang_off_its_site": 0.0, "host_atoms_that_moved_over_0.3_bonds": 0, "Lowdin_charge_e": 0.42, "moment_added_to_the_cell_muB": 1.2, "guest's_Hirshfeld_moment_muB": 1.21, "atoms": ["V 0.00 0.00 0.00", "Zr 1.54 -0.89 2.51", "Zr 0.00 1.78 2.51", "Zr -1.54 -0.89 2.51", "Zr 0.00 1.78 -2.51", "Zr 1.54 -0.89 -2.51", "Zr -1.54 -0.89 -2.51", "Zr 1.53 -2.70 0.00", "Zr -1.57 2.68 0.00", "Zr -3.11 0.02 0.00", "Zr 1.57 2.68 0.00", "Zr -1.54 -2.70 0.00", "Zr 3.11 0.02 0.00", "Zr 3.20 1.85 2.57", "Zr 0.00 -3.69 2.57", "Zr -3.20 1.84 2.57", "Zr 3.20 1.84 -2.58", "Zr 0.00 -3.69 -2.58", "Zr -3.20 1.84 -2.58"]}}, "run_times": ["PBEsol relaxation of the host alone in the dipole's cell, with a search for lower electronic states, in our DFT code (648 atoms): 279 s on one H100.", "a search of a defect's sites and shapes, with the learned potential PET-OMat, 2 runs (256 to 648 atoms): 80 to 108 s each on 16 vCPUs (AMD EPYC).", "PBEsol relaxation of the defect in the dipole's cell, with a search for lower electronic states, in our DFT code, 4 runs (648 atoms): 273 to 558 s each on one H100.", "PBEsol single point of the host alone in the dipole's cell, on a finer mesh, in our DFT code (648 atoms): 116 s on one H100.", "PBEsol single point of the defect in the dipole's cell, on a finer mesh, in our DFT code (648 atoms): 111 s on one H100.", "r²SCAN single point of the defect in the dipole's cell, with a search for lower electronic states, in our DFT code (648 atoms): 472 s on one H100.", "r²SCAN single point of the host alone in the dipole's cell, with a search for lower electronic states, in our DFT code (648 atoms): 447 s on one H100.", "RPBE single point of the defect in the dipole's cell, with a search for lower electronic states, in our DFT code (648 atoms): 276 s on one H100.", "RPBE single point of the host alone in the dipole's cell, with a search for lower electronic states, in our DFT code (648 atoms): 210 s on one H100.", "PBEsol relaxation of the host alone in the perfect supercell, with a search for lower electronic states, in our DFT code (256 atoms): 39 s on one H100.", "PBEsol relaxation of the defect in the perfect supercell, with a search for lower electronic states, in our DFT code (256 atoms): 95 s on one H100.", "PBEsol single point of the host alone in the perfect supercell, on a finer mesh, in our DFT code (256 atoms): 26 s on one H100.", "PBEsol single point of the defect in the perfect supercell, on a finer mesh, in our DFT code (256 atoms): 72 s on one H100.", "r²SCAN single point of the defect in the perfect supercell, with a search for lower electronic states, in our DFT code (256 atoms): 44 s on one H100.", "r²SCAN single point of the host alone in the perfect supercell, with a search for lower electronic states, in our DFT code (256 atoms): 64 s on one H100.", "RPBE single point of the defect in the perfect supercell, with a search for lower electronic states, in our DFT code (256 atoms): 34 s on one H100.", "RPBE single point of the host alone in the perfect supercell, with a search for lower electronic states, in our DFT code (256 atoms): 40 s on one H100."]}